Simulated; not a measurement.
{"formula": "In8IrO8", "space_group": "Fm-3m", "property": "Bader charges", "method": {"name": "r²SCAN, with Bader's analysis of the density", "program": "our DFT code", "known_error": "In our tests on over 100 crystals, our DFT code's and VASP's mean charges of an element differed by 0.01 e in the median, and by about 0.3 e at most, in perchlorates, where our DFT code's match a calculation with all the electrons."}, "notes": ["Sites are numbered by element in the order of the structure's list, and are given only where an element's atoms differ by 0.05 e or more.", "A Bader charge is not an oxidation state: in a salt it's usually smaller, and in an alloy it also counts how the atoms share the space.", "Our own script averages the atoms' charges, and gives any maximum of the density on a bond between two like atoms of a non-metal or metalloid to those atoms.", "Electrons between the atoms, as in an electride, count as an atom's unless the density has a maximum there.", "The values leave out spin–orbit coupling.", "The remaining notes are on the crystal's structure and ground state.", "Without a U, r²SCAN can turn an insulating oxide or halide with moments into a metal.", "r²SCAN can give a metal moments that are too large, or that the real one lacks, and can choose the wrong order."], "values": {"mean_charges_e": {"In": 1.47, "Ir": -1.41, "O": -1.29}, "charges_of_unlike_sites_e": {"In1": 1.83, "In2": 1.34}, "mean_basin_volumes_Å3": {"In": 16.5, "Ir": 27.7, "O": 13.8}}, "structure": {"cell": {"a": 10.26}, "sites": [["In", "8c", 0.25, 0.25, 0.25], ["In", "24e", 0.2557, 0, 0], ["Ir", "4a", 0, 0, 0], ["O", "32f", 0.3662, 0.3662, 0.3662]], "relaxed_in": "r²SCAN", "starting_structure": "a guess, made by putting other elements into another crystal's structure, and relaxing or resizing it with learned potentials"}, "ground_state": {"method": "r²SCAN", "program": "our DFT code", "energy_above_hull_meV_per_atom": 47, "magnetic_order": "ferromagnetic", "kind_of_order_is_decided_in_this_method": false}, "notes_on_the_results": {"notes": ["The remaining notes are on the crystal's structure and ground state.", "The ground state's Fermi level lies less than 0.1 eV below a gap of about 1.0 eV, with 1 hole between them for every 17 atoms."]}, "run_times": {"this_property": ["Our DFT code, r²SCAN single point with Bader charges (17 atoms, 7×7×7 k-mesh, spin-polarised): 13 s on 16 vCPUs (AMD EPYC)."]}}